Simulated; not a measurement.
{"formula": "Li3CmSe3", "space_group": "R-3", "property": "magnetic ground state among collinear orders", "method": {"name": "r²SCAN", "program": "dft", "known_error": "On compounds of Ce, Yb and the actinides in our tests, it told rightly whether a magnet has a net moment or is an antiferromagnet in 29 of 41, and gave moments to 30 of 43 that have no magnetic order."}, "notes": ["The moments are spins alone, and a site's is that within a sphere whose radius is about 0.4 of its atom's shortest bond.", "The values with spin–orbit coupling rest on a further run, with no atom moved and the spins started along c. All the others leave it out.", "Nearly all the compounds of Cm from which the hull is built are copies of like elements' compounds, so a missing competing phase is likelier than usual.", "The gap in r²SCAN is typically 20 to 30% too narrow, by our tests.", "With spin–orbit coupling a gap in r²SCAN is usually too narrow, so it needn't be nearer the real one than the gap without."], "caution": "Some of these results are doubtful; see the notes after them.", "structure": {"cell": {"a": 7.365, "c": 20.46}, "sites": [["Li", "18f", 0.0088, 0.3091, 0.122], ["Cm", "6c", 0, 0, 0.3338], ["Se", "18f", 0.0039, 0.3613, 0.9159]], "relaxed_in": "r²SCAN", "starting_structure": "a guess, made by putting other elements into another crystal's structure, with its cell estimated from like compounds, by learned potentials and a fit to DFT's volumes"}, "values": {"magnetic_order": "antiferromagnetic", "kind_of_order_is_decided_in_this_method": true, "net_moment_μB_per_formula_unit": 0.0, "site_moments_μB": {"Cm": [6.75, -6.75]}, "with_spin_orbit": {"sizes_of_spin_moments_μB": {"Cm": 6.58}}, "without_it_on_the_same_k_points": {"sizes_of_spin_moments_μB": {"Cm": 6.75}}, "list_of_orders": [{"order": "the ground state's order (spins opposed in all of the Cm–Cm pairs at 4.25 Å and all at 6.80 Å)", "energy_meV_per_magnetic_atom": -8.6}, {"order": "spins opposed in all of the Cm–Cm pairs at 4.25 Å and none at 6.80 Å", "energy_meV_per_magnetic_atom": -8.6}, {"order": "spins opposed in 2/3 of the Cm–Cm pairs at 4.25 Å and none at 6.80 Å", "energy_meV_per_magnetic_atom": -6.0}, {"order": "spins opposed in 2/3 of the Cm–Cm pairs at 4.25 Å and all at 6.80 Å", "energy_meV_per_magnetic_atom": -5.9}, {"order": "parallel spins", "energy_meV_per_magnetic_atom": 0}]}, "ground_state": {"method": "r²SCAN", "program": "dft", "energy_above_hull_meV_per_atom": 15}, "notes_on_the_results": {"notes": ["By their coarse meshes of k-points, the list's energies can be several meV off.", "Spins are opposed in all of the Cm–Cm pairs at 4.25 Å. The spins form alternating (101) layers, 2.0 to 4.1 Å apart.", "This is the lowest state found from eight collinear starts. The list's distances and energies, per Cm, are from rougher runs with fewer k-points, on the structure relaxed from parallel spins. With the full k-points, and relaxed only where that promised a gain, this state lies 8.5 meV per Cm below parallel spins. Relaxing this order promised next to no gain, so its structure is the one to which the parallel start relaxed. The list leaves out further states, from −3.1 up."]}}